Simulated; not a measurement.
{"material": "Pm-3m VIr₃(110) on Pna2₁ MgSiN₂(010)", "family": "metals on semiconductors and insulators", "design": {"substrate": "MgSiN2", "film": "VIr3", "fit": 1}, "method": "One abrupt interface between two stoichiometric slabs in vacuum, at 0 K, with the film strained to the substrate. Indices are on the axes of each space group's standard setting. Each crystal was relaxed beforehand in r²SCAN+rVV10 in VASP. The learned potential PET-MAD ranked its faces and endings, and with D3 chose the arrangement, and but for magnetic metals and some other magnets set the film's thinning and inner displacements and each slab's far face, which DFT holds as they are. r²SCAN+rVV10 in our DFT code (PAW, 480 eV, dipole correction) relaxed up to 6 Å on each side of the interface, and the same atoms of each slab alone, for up to three pairs of endings. The values are those of the pair with the highest work of separation less the cost of its two cuts, which is the potential's less what the bare slabs gain in DFT. Band edges are those of the unstrained bulk crystals in HSE06, plus any spin–orbit shift from r²SCAN in VASP, lined up by the atoms' potentials in each slab's middle, and followed to the interface along any field there.", "check_against_measurements": {"summary": "The barriers were compared with published measurements on 249 pairs, whatever face was measured and with a pair's two barriers related by its measured gap, and were 0.45 eV off for electrons and 0.53 for holes (root mean square), with the largest misses on wide gaps. Their differences between two substrates under one metal beat predicting none, though for electrons only narrowly without the gaps of over 5 eV, but those between two metals on one substrate didn't: they were 0.44 eV off against 0.38, though 70% of those measured at 0.2 eV or more had the right sign. The works were compared with those of 62 pairs, mostly from liquid drops on ceramics or glass and then raised by 28% (the median by which the solid metals' calculated surface energies exceed their liquids' measured surface tensions), and were 0.76 J/m² too high on average, most of all on nitrides, SiC and diamond, and their differences were worse than predicting none (1.04 against 0.54 J/m²). The dipole is unchecked. Where two metals' barriers were calculated to differ by 0.65 eV or more, the measured difference was typically a third of that, so a ranking of metals is the calculation's, and may not hold in real contacts. The 25 electron barriers that were calculated at 0.6 eV or less, with 1.5 eV or more for holes, were 0.5 eV too low on average. About a fifth of the library was added after this comparison: most of its magnets, ordered alloys and semimetals, every crystal of over 24 atoms, and those with Pr, Nd or a noble gas. Eleven electron barriers with those metals, seven of them Cr's, were then 0.77 eV off, or 0.43 without Cr on BN, which was 2.2 eV too low. Three more were stopped unfinished.", "properties": {"electron barrier": {"bar": "missed, with an error in a change of substrate of 0.63 eV, against a bar of 0.40 and 1.31 for predicting no change", "least_change_taken_as_resolved": "0.65 eV"}, "hole barrier": {"bar": "missed, with an error in a change of substrate of 0.80 eV, against a bar of 0.40 and 1.71 for predicting no change", "least_change_taken_as_resolved": "0.8 eV"}}, "failed": {"a barrier's change between two metals on one substrate": "an error of 0.44 eV, against a bar of 0.40 and 0.38 for predicting no change", "work of separation": "an error in a change of 1.04 J/m², against a bar of 0.45 and 0.54 for predicting no change"}}, "known_limit": "Against measurements of liquid metals on crystals with a gap, this method's works of separation did worse than predicting no change. They are those of ideal, clean faces, and can be many times the measured ones, above all on diamond, SiC and nitrides.", "warnings": ["Nothing tests how far the two crystals would react in time, or whether this interface could be grown. Other faces, endings or oxygen contents can give very different values."], "substrate": {"formula": "MgSiN2", "space_group": "Pna2_1", "lattice_lengths_A": [5.261, 6.445, 4.974], "face": "(010)", "cells_in_the_ending": 1, "outer_planes_before_relaxing": "MgSiN, N at 0.4 Å, MgSiN at 1.7 Å, N at 2.0 Å", "on_the_relaxed_bare_face": "each element's outermost atom lies at a depth of 0.0 Å for N, 0.2 Å for Mg and 0.5 Å for Si", "hse06_gap_eV": 5.59, "r2scan_rvv10_gap_without_spin_orbit_coupling_eV": 4.77, "spin_orbit_coupling_included": false, "bare_ionisation_energy_eV": 6.52, "bare_electron_affinity_eV": 0.94}, "film": {"formula": "VIr3", "space_group": "Pm-3m", "lattice_lengths_A": [3.8, 3.8, 3.8], "face": "(110)", "cells_in_the_ending": 1, "outer_planes_before_relaxing": "VIr, Ir₂ at 1.3 Å, VIr at 2.7 Å", "on_the_relaxed_bare_face": "each element's outermost atom lies at a depth of 0.0 Å for Ir and 0.1 Å for V", "note": "The lattice lengths are the unstrained crystal's, and the bare levels the strained film's.", "bare_work_function_eV": 4.36}, "fit": "4 cells of VIr₃(110) on 3 of MgSiN₂(010), with [1-10] along [100], in 78.5 Å² and 224 atoms; the film is strained by −1.8% and −2.1% in the plane and +1.0% along its normal", "values": {"electron_barrier_eV": 2.81, "hole_barrier_eV": 2.78, "work_of_separation_J_per_m2": 2.52, "shortest_distance_across_A": 1.79, "interface_dipole_eV": 0.61}, "standard_errors": {"work_of_separation_J_per_m2": 0.01, "electron_barrier_eV": 0.17, "hole_barrier_eV": 0.17, "interface_dipole_eV": 0.05, "shortest_distance_across_A": 0.11}, "definitions": {"electron_barrier_eV": "The substrate's conduction edge less the Fermi level.", "hole_barrier_eV": "The Fermi level less the substrate's valence edge.", "work_of_separation_J_per_m2": "The energy to part the interface into two relaxed slabs, with the film still strained.", "shortest_distance_across_A": "The shortest distance between an atom of the substrate and one of the film.", "interface_dipole_eV": "How far joining raises the film's levels against the substrate's, from where a common vacuum level puts them.", "standard_errors": "Rough allowances for tied endings, a field in a slab, charge in r²SCAN's bands or a semimetal's gap on the k-mesh. They aren't statistical, and leave out the method's own error."}, "search": ["the learned potential PET-MAD, with D3's dispersion, relaxed 32 placings of 4 pairs of endings, and has a work of separation of 2.62 J/m² for this one", "MgSiN₂ ends, before relaxing and in one cell of its face, in MgSiN, N at 0.4 Å, MgSiN at 1.7 Å, N at 2.0 Å", "VIr₃ ends, before relaxing and in one cell of its face, in VIr, Ir₂ at 1.3 Å, VIr at 2.7 Å"], "other_endings": ["in the same DFT with VIr₃ ending in Ir₂, VIr at 1.3 Å, Ir₂ at 2.7 Å, which ranks 0.03 J/m² behind: electron barrier 3.14 eV, hole barrier 2.45 eV, dipole +0.72 eV and work of separation 2.49 J/m², with a bare work function of 4.79 eV for VIr₃ and Ir–N nearest across (its joined cell's furthest atom, of Mg, moved 0.40 Å)", "in the same DFT with MgSiN₂ ending in another arrangement of the same planes, which ranks 0.20 J/m² behind: electron barrier 2.80 eV, hole barrier 2.79 eV, dipole +0.65 eV and work of separation 2.50 J/m², with a bare ionisation energy of 6.50 eV for MgSiN₂ and V–N nearest across (its joined cell's furthest atom, of V, moved 0.51 Å)", "another pair of endings ties with the first, in this ranking or in the potential's alone, so its values could have come first"], "bonding": "shortest distance across 1.79 Å (V–N, the film's atom first); contacts within 1.17 times their covalent radii and 0.7 Å of both atoms' shortest: V–N 3.8 per nm² at 1.79–1.87 Å, Ir–N 1.3 per nm² at 2.28 Å, Ir–Si 5.1 per nm² at 2.31–2.80 Å, V–Mg 1.3 per nm² at 2.57 Å, Ir–Mg 3.8 per nm² at 2.90–3.05 Å", "structure": {"cell_A": [[0.0, 5.261, 0.0], [-14.922, 0.0, 0.0], [0.0, 0.0, 46.08]], "symbols": "N Si Mg N N Mg Si N N Si Mg N N Mg Si N N Si Mg N N Mg Si N N Si Mg N N Mg Si N N Si Mg N N Mg Si N N Si Mg N N Mg Si N N Si Mg N N Mg Si N N Si Mg N N Mg Si N N Si Mg N N Mg Si N N Si Mg N N Mg Si N N Si Mg N N Mg Si N N Si Mg N N Mg Si N N Si Mg N N Mg Si N N Si Mg N N Mg Si N N Si Mg N N Mg Si N N Si Mg N N Mg Si N N Si Mg N N Mg Si N N Si Mg N N Mg Si N Ir Ir V Ir Ir Ir V Ir Ir Ir V Ir Ir Ir V Ir Ir Ir V Ir Ir Ir V Ir Ir Ir V Ir Ir Ir V Ir Ir Ir V Ir Ir Ir V Ir Ir Ir V Ir Ir Ir V Ir Ir Ir V Ir Ir Ir V Ir Ir Ir V Ir Ir Ir V Ir Ir Ir V Ir Ir Ir V Ir Ir Ir V Ir Ir Ir V Ir", "substrate_atoms": 144, "positions_from_the_learned_potential_A": [[-7.05, 2.1, 7.11], [-7.6, 0.65, 7.6], [-5.03, 2.17, 7.27], [-9.23, 0.27, 7.51], [-6.75, 4.99, 8.73], [-7.47, 3.12, 8.84], [-5.02, 4.89, 8.91], [-9.57, 3.2, 9.09], [-9.57, 0.57, 10.33], [-5.04, 2.27, 10.5], [-7.46, 0.45, 10.57], [-6.77, 2.39, 10.7], [-9.25, 2.89, 11.93], [-4.98, 4.82, 12.11], [-7.53, 3.0, 12.13], [-7.08, 4.69, 12.32], [-7.08, 2.06, 13.54], [-7.53, 0.37, 13.73], [-4.98, 2.19, 13.75], [-9.25, 0.26, 13.92], [-6.77, 5.0, 15.16], [-7.46, 3.07, 15.33], [-5.04, 4.89, 15.35], [-9.57, 3.2, 15.54], [-9.57, 0.57, 16.76], [-5.04, 2.26, 16.95], [-7.46, 0.44, 16.97], [-6.77, 2.37, 17.15], [-9.25, 2.89, 18.38], [-4.98, 4.82, 18.55], [-7.53, 3.0, 18.57], [-7.08, 4.69, 18.76], [-7.08, 2.06, 19.98], [-7.52, 0.37, 20.18], [-4.99, 2.18, 20.18], [-9.25, 0.29, 20.37], [-6.77, 5.02, 21.62], [-7.44, 3.07, 21.78], [-5.05, 4.89, 21.79], [-9.52, 3.31, 22.05], [-9.5, 0.7, 23.22], [-5.08, 2.22, 23.39], [-7.43, 0.39, 23.53], [-6.8, 2.32, 23.6], [-9.17, 3.16, 24.94], [-4.43, 4.97, 25.01], [-7.36, 3.0, 25.09], [-6.72, 4.65, 25.21], [-2.08, 2.1, 7.11], [-2.63, 0.65, 7.6], [-0.06, 2.17, 7.27], [-4.25, 0.27, 7.51], [-1.77, 4.99, 8.73], [-2.5, 3.12, 8.84], [-0.04, 4.89, 8.91], [-4.6, 3.2, 9.09], [-4.59, 0.57, 10.33], [-0.07, 2.27, 10.5], [-2.48, 0.45, 10.57], [-1.79, 2.39, 10.7], [-4.28, 2.89, 11.93], [-0.0, 4.82, 12.11], [-2.55, 3.0, 12.13], [-2.1, 4.69, 12.32], [-2.1, 2.06, 13.54], [-2.55, 0.37, 13.73], [-0.0, 2.19, 13.75], [-4.28, 0.26, 13.92], [-1.79, 5.0, 15.16], [-2.49, 3.07, 15.33], [-0.06, 4.89, 15.35], [-4.59, 3.2, 15.54], [-4.59, 0.57, 16.76], [-0.06, 2.26, 16.95], [-2.49, 0.44, 16.97], [-1.79, 2.37, 17.15], [-4.28, 2.89, 18.38], [-0.0, 4.82, 18.55], [-2.55, 3.0, 18.57], [-2.1, 4.69, 18.76], [-2.1, 2.06, 19.98], [-2.56, 0.37, 20.15], [-0.01, 2.17, 20.18], [-4.29, 0.25, 20.36], [-1.8, 4.94, 21.53], [-2.56, 3.05, 21.73], [-0.09, 4.84, 21.75], [-4.64, 3.19, 21.99], [-4.54, 0.57, 23.16], [-0.14, 2.22, 23.35], [-2.42, 0.39, 23.3], [-1.86, 2.31, 23.52], [-4.36, 2.79, 24.85], [-0.0, 4.86, 25.03], [-2.63, 2.84, 24.95], [-2.21, 4.57, 25.06], [-12.03, 2.1, 7.11], [-12.57, 0.65, 7.6], [-10.01, 2.17, 7.27], [-14.2, 0.27, 7.51], [-11.72, 4.99, 8.73], [-12.45, 3.12, 8.84], [-9.99, 4.89, 8.91], [-14.54, 3.2, 9.09], [-14.54, 0.57, 10.33], [-10.02, 2.27, 10.5], [-12.43, 0.45, 10.57], [-11.74, 2.39, 10.7], [-14.23, 2.89, 11.93], [-9.95, 4.82, 12.11], [-12.5, 3.0, 12.13], [-12.05, 4.69, 12.32], [-12.05, 2.06, 13.54], [-12.5, 0.37, 13.73], [-9.95, 2.19, 13.75], [-14.23, 0.26, 13.92], [-11.74, 5.0, 15.16], [-12.44, 3.07, 15.33], [-10.01, 4.89, 15.35], [-14.54, 3.2, 15.54], [-14.54, 0.57, 16.76], [-10.01, 2.26, 16.95], [-12.44, 0.44, 16.97], [-11.74, 2.37, 17.15], [-14.23, 2.89, 18.38], [-9.95, 4.82, 18.55], [-12.5, 3.0, 18.57], [-12.05, 4.69, 18.76], [-12.05, 2.06, 19.98], [-12.49, 0.37, 20.17], [-9.93, 2.23, 20.22], [-14.21, 0.24, 20.37], [-11.72, 5.05, 21.62], [-12.41, 3.11, 21.75], [-9.99, 4.98, 21.82], [-14.54, 3.17, 21.97], [-14.65, 0.53, 23.17], [-9.93, 2.38, 23.47], [-12.59, 0.54, 23.33], [-11.67, 2.37, 23.59], [-14.27, 2.86, 24.71], [-10.3, 5.21, 24.92], [-12.58, 3.06, 24.84], [-12.31, 4.75, 25.05], [-11.26, 3.28, 38.97], [-11.26, 0.58, 38.97], [-9.4, 4.55, 37.82], [-9.4, 1.93, 37.68], [-11.26, 0.61, 36.34], [-11.26, 3.24, 36.34], [-9.4, 1.92, 35.03], [-9.4, 4.56, 34.98], [-11.26, 3.24, 33.65], [-11.26, 0.61, 33.65], [-9.4, 4.56, 32.3], [-9.4, 1.93, 32.3], [-11.28, 0.61, 30.94], [-11.28, 3.24, 30.93], [-9.41, 1.95, 29.67], [-9.4, 4.58, 29.64], [-11.16, 3.24, 28.15], [-11.2, 0.66, 28.19], [-9.27, 4.43, 27.13], [-9.3, 1.8, 26.72], [-0.07, 3.28, 38.97], [-0.07, 0.58, 38.97], [-13.13, 4.55, 37.82], [-13.13, 1.93, 37.68], [-0.07, 0.61, 36.34], [-0.07, 3.24, 36.34], [-13.13, 1.92, 35.03], [-13.13, 4.56, 34.98], [-0.07, 3.24, 33.65], [-0.07, 0.61, 33.65], [-13.13, 4.56, 32.3], [-13.13, 1.93, 32.3], [-0.06, 0.6, 30.91], [-0.09, 3.25, 30.92], [-13.15, 1.89, 29.62], [-13.12, 4.53, 29.54], [-0.1, 3.08, 28.27], [-14.91, 0.41, 27.84], [-12.79, 4.72, 26.87], [-13.07, 2.06, 26.89], [-3.8, 3.28, 38.97], [-3.8, 0.58, 38.97], [-1.94, 4.55, 37.82], [-1.94, 1.93, 37.68], [-3.8, 0.61, 36.34], [-3.8, 3.24, 36.34], [-1.94, 1.92, 35.03], [-1.94, 4.56, 34.98], [-3.8, 3.24, 33.65], [-3.8, 0.61, 33.65], [-1.94, 4.56, 32.3], [-1.94, 1.93, 32.3], [-3.81, 0.6, 30.94], [-3.79, 3.24, 30.92], [-1.95, 1.92, 29.63], [-1.95, 4.58, 29.54], [-3.83, 3.11, 28.24], [-3.95, 0.48, 27.89], [-2.03, 4.53, 26.91], [-1.94, 1.84, 26.95], [-7.53, 3.28, 38.97], [-7.53, 0.58, 38.97], [-5.67, 4.55, 37.82], [-5.67, 1.93, 37.68], [-7.53, 0.61, 36.34], [-7.53, 3.24, 36.34], [-5.67, 1.92, 35.03], [-5.67, 4.56, 34.98], [-7.53, 3.24, 33.65], [-7.53, 0.61, 33.65], [-5.67, 4.56, 32.3], [-5.67, 1.93, 32.3], [-7.53, 0.61, 30.98], [-7.53, 3.24, 30.96], [-5.62, 1.89, 29.61], [-5.66, 4.55, 29.61], [-7.56, 3.2, 28.3], [-7.55, 0.66, 28.3], [-6.09, 4.61, 26.9], [-5.79, 2.05, 26.77]], "relaxed_positions_A": [[-7.05, 2.1, 7.11], [-7.6, 0.65, 7.6], [-5.03, 2.17, 7.27], [-9.23, 0.27, 7.51], [-6.75, 4.99, 8.73], [-7.47, 3.12, 8.84], [-5.02, 4.89, 8.91], [-9.57, 3.2, 9.09], [-9.57, 0.57, 10.33], [-5.04, 2.27, 10.5], [-7.46, 0.45, 10.57], [-6.77, 2.39, 10.7], [-9.25, 2.89, 11.93], [-4.98, 4.82, 12.11], [-7.53, 3.0, 12.13], [-7.08, 4.69, 12.32], [-7.08, 2.06, 13.54], [-7.53, 0.37, 13.73], [-4.98, 2.19, 13.75], [-9.25, 0.26, 13.92], [-6.77, 5.0, 15.16], [-7.46, 3.07, 15.33], [-5.04, 4.89, 15.35], [-9.57, 3.2, 15.54], [-9.57, 0.57, 16.76], [-5.04, 2.26, 16.95], [-7.46, 0.44, 16.97], [-6.77, 2.37, 17.15], [-9.25, 2.89, 18.38], [-4.98, 4.82, 18.55], [-7.53, 3.0, 18.57], [-7.08, 4.69, 18.76], [-7.08, 2.06, 19.98], [-7.52, 0.37, 20.19], [-4.99, 2.18, 20.19], [-9.26, 0.28, 20.38], [-6.77, 5.02, 21.62], [-7.44, 3.07, 21.8], [-5.05, 4.89, 21.8], [-9.54, 3.29, 22.05], [-9.51, 0.68, 23.22], [-5.06, 2.22, 23.41], [-7.43, 0.39, 23.53], [-6.79, 2.33, 23.6], [-9.17, 3.12, 24.94], [-4.43, 4.95, 25.02], [-7.36, 2.99, 25.11], [-6.74, 4.66, 25.23], [-2.08, 2.1, 7.11], [-2.63, 0.65, 7.6], [-0.06, 2.17, 7.27], [-4.25, 0.27, 7.51], [-1.77, 4.99, 8.73], [-2.5, 3.12, 8.84], [-0.04, 4.89, 8.91], [-4.6, 3.2, 9.09], [-4.59, 0.57, 10.33], [-0.07, 2.27, 10.5], [-2.48, 0.45, 10.57], [-1.79, 2.39, 10.7], [-4.28, 2.89, 11.93], [-0.0, 4.82, 12.11], [-2.55, 3.0, 12.13], [-2.1, 4.69, 12.32], [-2.1, 2.06, 13.54], [-2.55, 0.37, 13.73], [-0.0, 2.19, 13.75], [-4.28, 0.26, 13.92], [-1.79, 5.0, 15.16], [-2.49, 3.07, 15.33], [-0.06, 4.89, 15.35], [-4.59, 3.2, 15.54], [-4.59, 0.57, 16.76], [-0.06, 2.26, 16.95], [-2.49, 0.44, 16.97], [-1.79, 2.37, 17.15], [-4.28, 2.89, 18.38], [-0.0, 4.82, 18.55], [-2.55, 3.0, 18.57], [-2.1, 4.69, 18.76], [-2.1, 2.06, 19.98], [-2.57, 0.36, 20.16], [-0.01, 2.17, 20.18], [-4.29, 0.25, 20.36], [-1.8, 4.94, 21.54], [-2.55, 3.05, 21.75], [-0.09, 4.84, 21.75], [-4.63, 3.19, 22.0], [-4.53, 0.57, 23.17], [-0.13, 2.22, 23.35], [-2.41, 0.4, 23.32], [-1.86, 2.32, 23.53], [-4.36, 2.78, 24.87], [0.01, 4.82, 25.05], [-2.62, 2.86, 24.99], [-2.21, 4.59, 25.08], [-12.03, 2.1, 7.11], [-12.57, 0.65, 7.6], [-10.01, 2.17, 7.27], [-14.2, 0.27, 7.51], [-11.72, 4.99, 8.73], [-12.45, 3.12, 8.84], [-9.99, 4.89, 8.91], [-14.54, 3.2, 9.09], [-14.54, 0.57, 10.33], [-10.02, 2.27, 10.5], [-12.43, 0.45, 10.57], [-11.74, 2.39, 10.7], [-14.23, 2.89, 11.93], [-9.95, 4.82, 12.11], [-12.5, 3.0, 12.13], [-12.05, 4.69, 12.32], [-12.05, 2.06, 13.54], [-12.5, 0.37, 13.73], [-9.95, 2.19, 13.75], [-14.23, 0.26, 13.92], [-11.74, 5.0, 15.16], [-12.44, 3.07, 15.33], [-10.01, 4.89, 15.35], [-14.54, 3.2, 15.54], [-14.54, 0.57, 16.76], [-10.01, 2.26, 16.95], [-12.44, 0.44, 16.97], [-11.74, 2.37, 17.15], [-14.23, 2.89, 18.38], [-9.95, 4.82, 18.55], [-12.5, 3.0, 18.57], [-12.05, 4.69, 18.76], [-12.05, 2.06, 19.98], [-12.49, 0.37, 20.18], [-9.94, 2.22, 20.22], [-14.22, 0.24, 20.37], [-11.73, 5.04, 21.63], [-12.41, 3.1, 21.78], [-9.99, 4.97, 21.83], [-14.54, 3.16, 21.95], [-14.64, 0.52, 23.18], [-9.93, 2.36, 23.48], [-12.59, 0.52, 23.35], [-11.67, 2.36, 23.62], [-14.27, 2.85, 24.7], [-10.27, 5.16, 24.95], [-12.59, 3.02, 24.91], [-12.31, 4.73, 25.08], [-11.23, 3.3, 39.05], [-11.23, 0.6, 39.05], [-9.37, 4.58, 37.9], [-9.36, 1.95, 37.75], [-11.23, 0.64, 36.42], [-11.23, 3.27, 36.41], [-9.36, 1.95, 35.11], [-9.37, 4.58, 35.06], [-11.23, 3.27, 33.73], [-11.23, 0.64, 33.73], [-9.37, 4.58, 32.37], [-9.37, 1.95, 32.37], [-11.24, 0.63, 31.01], [-11.24, 3.26, 31.0], [-9.37, 1.95, 29.67], [-9.37, 4.59, 29.71], [-11.17, 3.27, 28.23], [-11.19, 0.67, 28.25], [-9.28, 4.52, 27.22], [-9.25, 1.85, 26.84], [-0.04, 3.3, 39.05], [-0.04, 0.6, 39.05], [-13.1, 4.58, 37.9], [-13.09, 1.95, 37.75], [-0.04, 0.64, 36.42], [-0.04, 3.27, 36.41], [-13.1, 1.95, 35.11], [-13.1, 4.58, 35.06], [-0.04, 3.27, 33.73], [-0.04, 0.64, 33.73], [-13.1, 4.58, 32.37], [-13.1, 1.95, 32.37], [-0.03, 0.61, 31.03], [-0.07, 3.24, 30.98], [-13.14, 1.91, 29.68], [-13.11, 4.57, 29.63], [-0.08, 3.12, 28.35], [-14.91, 0.43, 27.92], [-12.75, 4.75, 26.89], [-13.06, 2.05, 26.96], [-3.77, 3.3, 39.05], [-3.77, 0.6, 39.05], [-1.9, 4.58, 37.9], [-1.9, 1.95, 37.75], [-3.77, 0.64, 36.42], [-3.77, 3.27, 36.41], [-1.9, 1.95, 35.11], [-1.9, 4.58, 35.06], [-3.77, 3.27, 33.73], [-3.77, 0.64, 33.73], [-1.91, 4.58, 32.37], [-1.91, 1.95, 32.37], [-3.77, 0.61, 31.06], [-3.74, 3.24, 30.98], [-1.92, 1.93, 29.64], [-1.92, 4.61, 29.6], [-3.8, 3.12, 28.34], [-3.92, 0.48, 27.92], [-2.02, 4.57, 26.94], [-1.9, 1.87, 26.95], [-7.5, 3.3, 39.05], [-7.5, 0.6, 39.05], [-5.64, 4.58, 37.9], [-5.63, 1.95, 37.75], [-7.5, 0.64, 36.42], [-7.5, 3.27, 36.41], [-5.63, 1.95, 35.11], [-5.63, 4.58, 35.06], [-7.5, 3.27, 33.73], [-7.5, 0.64, 33.73], [-5.64, 4.58, 32.37], [-5.64, 1.95, 32.37], [-7.5, 0.63, 31.04], [-7.49, 3.26, 31.02], [-5.59, 1.9, 29.69], [-5.61, 4.58, 29.69], [-7.49, 3.24, 28.37], [-7.49, 0.68, 28.36], [-6.1, 4.62, 26.91], [-5.77, 2.07, 26.8]], "largest_force_eV_per_A": 0.075}, "run_times": ["structure search with the learned potential PET-MAD and D3 (224 atoms): 626 s on 16 vCPUs (Intel Xeon).", "r²SCAN+rVV10 potentials and edges of a bulk crystal in our DFT code (16 atoms): 6 s on 16 vCPUs (AMD EPYC).", "HSE06 band edges of a bulk crystal in our DFT code (16 atoms): 16 s on 16 vCPUs (AMD EPYC).", "r²SCAN+rVV10 relaxation of a slab in our DFT code, 7 runs (80 to 224 atoms): 125 to 2,194 s each on 16 vCPUs (Intel Xeon).", "r²SCAN+rVV10 single point of a slab in our DFT code, 7 runs (80 to 224 atoms): 57 to 750 s each on 16 vCPUs (AMD EPYC, Intel Xeon)."]}